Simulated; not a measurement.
{"series": "Wet etching by water, helped by ethylenediamine, with 3 further water molecules: SiF₃ bound to another Si through O", "what_changes": "the group that leaves", "about": "These values are gathered from the members' own records, and the series may have further members that aren't given here. A pair of members is compared in the methods that have both. The methods disagree on it if two put it in opposite orders, each by more than any stated margin, and it's otherwise too close to tell if one is within that margin. Signs are counted likewise. A percentage is null where the mean size is within the margin. Agreement between methods doesn't show that they're right.", "quantities": [{"quantity": "the free-energy barrier at 25 °C, in kJ/mol, as the largest rise from the separate reactants, their complex or an intermediate", "methods_and_checks": ["Each cluster is a free molecule, whose name gives the bond that breaks after a dash, or as atoms 1 and 2 of its SMILES, and one step's rate isn't a film's etch rate. The functionals' values are def2-TZVPD single points by PySCF 2.15.1, in SMD water unless another continuum is named, on B3LYP-D4's structures, which a learned potential proposed, and with B3LYP-D4's vibrations. Any CCSD(T) is Psi4 1.11's DLPNO, with MP2's correction to the basis limit and ωB97M-V's solvation. The separate reactants are the cluster alone, and the etchant with its waters, each at 1 mol/L but for water, which is pure. Every method's barrier is along the path whose top is the lowest found by ωB97M-V, though it may start from a minimum beside that path, and every method's highest free energy is on that same path, which needn't be the lowest by the other methods. These calculations missed their check against measurements. ωB97M-V's barriers are 13 kJ/mol (17%) off on average for molecules in water, and order 49 of 53 clearly different pairs rightly, but its differences are about as far off as the measured ones are large. Against films' etch rates it's 27 kJ/mol (30%) off for Si, Ge and their compounds, and 44 (54%) too low for metals' oxides. It orders only 24 of 35 clear pairs of films rightly, and wrongly makes nitride faster than silica in dilute HF, and Ge slower than Si in H₂O₂.", "Water's own path also runs in such a bath, so a barrier above water's doesn't mean that this etchant slows the step."], "members": [{"member": "SiF₃–OSiH₃", "note": "Associative. Its record lists a doubt.", "ωB97M-V": 39.0, "PBE0-D3(BJ)": 45.8, "r²SCAN-D4": 43.6, "LC-ωPBE-D3(BJ)": 40.4, "ωB97M-V in C-PCM": 43.9}, {"member": "SiF₃–OSi(OH)₃", "note": "Associative.", "ωB97M-V": 38.9, "PBE0-D3(BJ)": 47.0, "r²SCAN-D4": 42.5, "LC-ωPBE-D3(BJ)": 41.1, "ωB97M-V in C-PCM": 41.7}], "agreement": {"margin": 4.0, "all methods": {"on_each_member's_sign": {"agree": 2, "disagree": 0}, "on_each_pair's_order": {"agree": 0, "disagree": 0, "too_close_to_tell": 1}}, "PBE0-D3(BJ) against ωB97M-V": {"on_each_member's_sign": {"agree": 2, "disagree": 0}, "on_each_pair's_order": {"agree": 0, "disagree": 0, "too_close_to_tell": 1}, "mean_difference": 7.45, "mean_absolute_difference_as_percent_of_the_mean_size": 19.1, "mean_absolute_difference_in_changes_between_members_as_percent_of_their_mean_size": null}, "r²SCAN-D4 against ωB97M-V": {"on_each_member's_sign": {"agree": 2, "disagree": 0}, "on_each_pair's_order": {"agree": 0, "disagree": 0, "too_close_to_tell": 1}, "mean_difference": 4.1, "mean_absolute_difference_as_percent_of_the_mean_size": 10.5, "mean_absolute_difference_in_changes_between_members_as_percent_of_their_mean_size": null}, "LC-ωPBE-D3(BJ) against ωB97M-V": {"on_each_member's_sign": {"agree": 2, "disagree": 0}, "on_each_pair's_order": {"agree": 0, "disagree": 0, "too_close_to_tell": 1}, "mean_difference": 1.8, "mean_absolute_difference_as_percent_of_the_mean_size": 4.6, "mean_absolute_difference_in_changes_between_members_as_percent_of_their_mean_size": null}, "ωB97M-V in C-PCM against ωB97M-V": {"on_each_member's_sign": {"agree": 2, "disagree": 0}, "on_each_pair's_order": {"agree": 0, "disagree": 0, "too_close_to_tell": 1}, "mean_difference": 3.85, "mean_absolute_difference_as_percent_of_the_mean_size": 9.9, "mean_absolute_difference_in_changes_between_members_as_percent_of_their_mean_size": null}}}, {"quantity": "the path's highest free energy above the separate reactants at 25 °C, in kJ/mol", "methods_and_checks": ["Each cluster is a free molecule, whose name gives the bond that breaks after a dash, or as atoms 1 and 2 of its SMILES, and one step's rate isn't a film's etch rate. The functionals' values are def2-TZVPD single points by PySCF 2.15.1, in SMD water unless another continuum is named, on B3LYP-D4's structures, which a learned potential proposed, and with B3LYP-D4's vibrations. Any CCSD(T) is Psi4 1.11's DLPNO, with MP2's correction to the basis limit and ωB97M-V's solvation. The separate reactants are the cluster alone, and the etchant with its waters, each at 1 mol/L but for water, which is pure. Every method's barrier is along the path whose top is the lowest found by ωB97M-V, though it may start from a minimum beside that path, and every method's highest free energy is on that same path, which needn't be the lowest by the other methods. These calculations missed their check against measurements. ωB97M-V's barriers are 13 kJ/mol (17%) off on average for molecules in water, and order 49 of 53 clearly different pairs rightly, but its differences are about as far off as the measured ones are large. Against films' etch rates it's 27 kJ/mol (30%) off for Si, Ge and their compounds, and 44 (54%) too low for metals' oxides. It orders only 24 of 35 clear pairs of films rightly, and wrongly makes nitride faster than silica in dilute HF, and Ge slower than Si in H₂O₂.", "Water's own path also runs in such a bath, so a barrier above water's doesn't mean that this etchant slows the step."], "members": [{"member": "SiF₃–OSiH₃", "ωB97M-V": 29.9, "PBE0-D3(BJ)": 31.7, "r²SCAN-D4": 28.3, "LC-ωPBE-D3(BJ)": 30.9, "ωB97M-V in C-PCM": 32.3}, {"member": "SiF₃–OSi(OH)₃", "ωB97M-V": 4.2, "PBE0-D3(BJ)": 0.7, "r²SCAN-D4": -3.9, "LC-ωPBE-D3(BJ)": 2.4, "ωB97M-V in C-PCM": 6.9}], "agreement": {"margin": 4.0, "all methods": {"on_each_member's_sign": {"agree": 1, "disagree": 0, "too_close_to_tell": 1}, "on_each_pair's_order": {"agree": 1, "disagree": 0}}, "PBE0-D3(BJ) against ωB97M-V": {"on_each_member's_sign": {"agree": 1, "disagree": 0, "too_close_to_tell": 1}, "on_each_pair's_order": {"agree": 1, "disagree": 0}, "mean_difference": -0.85, "mean_absolute_difference_as_percent_of_the_mean_size": 15.5, "mean_absolute_difference_in_changes_between_members_as_percent_of_their_mean_size": 20.6}, "r²SCAN-D4 against ωB97M-V": {"on_each_member's_sign": {"agree": 1, "disagree": 0, "too_close_to_tell": 1}, "on_each_pair's_order": {"agree": 1, "disagree": 0}, "mean_difference": -4.85, "mean_absolute_difference_as_percent_of_the_mean_size": 28.4, "mean_absolute_difference_in_changes_between_members_as_percent_of_their_mean_size": 25.3}, "LC-ωPBE-D3(BJ) against ωB97M-V": {"on_each_member's_sign": {"agree": 1, "disagree": 0, "too_close_to_tell": 1}, "on_each_pair's_order": {"agree": 1, "disagree": 0}, "mean_difference": -0.4, "mean_absolute_difference_as_percent_of_the_mean_size": 8.2, "mean_absolute_difference_in_changes_between_members_as_percent_of_their_mean_size": 10.9}, "ωB97M-V in C-PCM against ωB97M-V": {"on_each_member's_sign": {"agree": 2, "disagree": 0}, "on_each_pair's_order": {"agree": 1, "disagree": 0}, "mean_difference": 2.55, "mean_absolute_difference_as_percent_of_the_mean_size": 15.0, "mean_absolute_difference_in_changes_between_members_as_percent_of_their_mean_size": 1.2}}}]}